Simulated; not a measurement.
{"property": "local vibrational modes of a defect", "host": "β-Ga₂O₃", "formula": "Ga2O3", "defect": "Al on a site of Ga paired with Be on a site of Ga", "symbol": "Al_Ga–Be_Ga", "charge": "0", "space_group_of_the_host": "C2/m", "series": ["Local modes of Be on a site of Ga paired with another defect, in β-Ga₂O₃", "Local modes of Al_Ga–Be_Ga in β-Ga₂O₃, by charge", "Local modes of Al_Ga–Be_Ga(0) across hosts"], "method": "Every value is calculated by DFT, and not measured, in the plane-wave PAW program VASP 6.6.1, and is in the meta-GGA r²SCAN unless it's under another method's name. The cell has 80 sites, on the lattice of r²SCAN in our DFT code, with one mean-value k-point, a cutoff of 500 eV and the PAW files Al, Be, Ga_d_GW and O_GW_new. Each run began with a rough one in PBEsol. The form and spin that it starts from were the lowest at this charge in HSE06, in a search of many sites, shapes and spins in our DFT code, on an earlier build, in which this charge is stable for some Fermi levels. That leaves out states whose carrier spreads into the host's bands. Such a search misses a lower form in about 4% of cases. r²SCAN relaxed that start, and moved each light atom (Be#2 and Al#1) by ±0.02 Å along three axes. The other force constants began as the perfect supercell's in r²SCAN, with guessed springs for new bonds. Those that a local mode needs were then calculated, by further moves along it, until at least 95% of it lay along calculated moves. That analysis is by our own code. To compare methods, the screened hybrid HSE06 and the GGAs PBEsol and RPBE were each set to relax the defect in that cell, and to move one light atom there along its stiffest axis. All keep that one lattice. Each method's own would change its values. There is no dispersion term, spin–orbit coupling, temperature or zero-point expansion of the lattice.", "lab_check": "For modes of heavier atoms, r²SCAN passed a check against 45 measured lines in semiconductors, with none in an oxide. It found no mode for one. Its harmonic values of the rest were 2.0% off on average and 9% at worst, and its changes between defects in one host were 8% off, with the right sign in 269 of the 270 that were over 3%. HSE06 was about 2% off, and PBEsol and RPBE 3 to 4% too low. Over both H and heavier atoms, 45 isotope shifts were 4.6% off. Most of the measured lines were read in abstracts, reviews and tables, and no mode in a gap of the host's bands was among them.", "known_error": "In 95 defects in oxides, nitrides and other crystals with wide gaps, a cell of about twice this size changed local modes by 0.5% on average and 2.6% at most, but for one that relaxed otherwise. A 2×2×2 k-mesh changed those of about 120 defects by 0.2% on average and 3% at most. Harder PAW files at 950 eV changed 115 defects' modes by 0.5% on average and 7% at most. Moving every atom changed three defects' by at most 0.2%. A mode near a band's edge can count as local in one cell and not in another, and one can be missed if it's weakly localised, above all in a gap, or if it lies mostly on a displaced neighbour. Under 1,000 cm⁻¹ HSE06's values, which come from its forces, are now and then rough. ", "definitions": "A local mode here lies outside the perfect crystal's phonon bands (over 1% above their top, or in a gap and 2.5% clear of them), and has at least 30% of its kinetic energy on the light atoms and their neighbours. The defect's other atoms may have modes of their own, which are given apart, and only where they were calculated and lie over 2% above the bands. The point group is that of the atoms within about 3 Å of the defect, to 0.05 Å. Modes that it makes degenerate are given as one, at their mean, since the cell's shape and its k-points can split them, and can lower the point group too. Wavenumbers are harmonic unless they're called anharmonic, and are for each element's commonest isotope. Whether a mode shows in infrared absorption or Raman scattering isn't calculated. A light atom's force constants and own wavenumbers are with every other atom held, along its three principal axes, and aren't lines of a spectrum. Its quartiles are those of the wavenumbers among which its kinetic energy along that axis is shared once all atoms move. Inside the host's bands these are rough, since they rest mostly on the perfect crystal's force constants, and are no sharp lines. A small v is a vacancy.", "notes": ["PBEsol has no values, as by our test it relaxed to another structure, or put the unpaired electrons elsewhere.", "RPBE has no values, as by our test it relaxed to another structure, or put the unpaired electrons elsewhere."], "structure_in_r²SCAN": {"shape": "One Al lies on a 6-fold site of Ga, with 6 O at 1.88 to 2.00 Å. One Be lies on a 4-fold site of Ga, with 4 O at 1.61 to 1.88 Å. Those two atoms are 3.22 Å apart.", "point_group": "C1", "atoms_Å": {"Al#1": "0.000 0.000 0.000", "Be#2": "-1.533 1.496 2.410", "O#3": "-2.417 0.145 2.371", "O#4": "-2.406 2.861 2.361", "O#5": "-0.233 1.450 1.360", "O#6": "-1.841 -0.021 -0.380", "O#7": "-1.101 1.503 4.240", "O#8": "0.342 1.441 -1.172", "O#9": "0.357 -1.464 -1.179", "O#10": "1.853 -0.008 0.618", "O#11": "-0.149 -1.479 1.321"}, "largest_force_left_eV/Å": 0.005}, "electrons_in_r²SCAN": {"net_spin_μB": 1, "moments_in_the_atoms'_spheres_μB": {"O#3": 0.06, "O#4": 0.06, "O#7": 0.66}, "least_gap_within_one_spin_at_the_k_point_eV": 0.65, "energies_of_other_net_spins_above_it_unrelaxed_eV": {"3 μB": 3.99}}, "top_of_the_host's_phonon_bands_in_r²SCAN": "809 cm⁻¹, from the force constants of a perfect cell of 170 sites. Those lack the long-range field of the longest longitudinal optical waves, which may lie higher, or in a gap. Without that field a gap among the optical bands can also close, and a mode in it then isn't listed.", "local_modes": "In r²SCAN none was found about Be#2 and Al#1, whose motion is shared among the host's own modes, or only weakly localised.", "light_atoms_in_r²SCAN": [{"atom": "Be#2", "neighbours_Å": {"O#3": 1.615, "O#4": 1.621, "O#5": 1.672, "O#7": 1.88}, "principal_axes": [{"axis": "0.06 1.00 -0.02", "force_constant_eV/Å²": 15.9, "own_wavenumber_cm⁻¹": 692, "quartiles_cm⁻¹": [500, 790, 800]}, {"axis": "0.96 -0.06 -0.29", "force_constant_eV/Å²": 13.2, "own_wavenumber_cm⁻¹": 632, "quartiles_cm⁻¹": [490, 670, 740]}, {"axis": "-0.29 0.00 -0.96", "force_constant_eV/Å²": 4.28, "own_wavenumber_cm⁻¹": 360, "quartiles_cm⁻¹": [300, 330, 400]}]}, {"atom": "Al#1", "neighbours_Å": {"O#6": 1.88, "O#8": 1.889, "O#9": 1.913, "O#10": 1.953, "O#11": 1.988, "O#5": 2.002}, "principal_axes": [{"axis": "0.83 -0.31 0.46", "force_constant_eV/Å²": 18.7, "own_wavenumber_cm⁻¹": 434, "quartiles_cm⁻¹": [360, 430, 470]}, {"axis": "-0.37 -0.93 0.06", "force_constant_eV/Å²": 18.5, "own_wavenumber_cm⁻¹": 432, "quartiles_cm⁻¹": [340, 440, 480]}, {"axis": "-0.41 0.22 0.89", "force_constant_eV/Å²": 14.1, "own_wavenumber_cm⁻¹": 378, "quartiles_cm⁻¹": [260, 370, 420]}]}], "own_wavenumber_of_Be#2_along_its_stiffest_axis": {"by_method_cm⁻¹": {"r²SCAN": 692, "HSE06": 757}, "methods'_range_as_%_of_their_mean": 8.9}, "bonds_by_method_Å": {"mean from Be#2 to O#3, O#4 and O#5": {"r²SCAN": 1.636, "HSE06": 1.619}, "mean from Al#1 to O#6, O#8, O#9 and O#10": {"r²SCAN": 1.909, "HSE06": 1.911}}, "host_crystal": {"primitive_cell_Å": ["0.0000 3.0398 0.0000", "-1.3888 0.0000 5.6410", "6.1283 -1.5199 0.0022"], "supercell_matrices": {"80 sites": [[-1, 1, -1], [2, 0, -1], [-3, -1, -1]]}}, "run_times": ["r²SCAN relaxation, force constants and local modes, in VASP, in the small cell (80 atoms): 6,877 s on 16 vCPUs (AMD EPYC).", "HSE06 relaxation and displacements, in VASP, in the small cell (80 atoms): 6,175 s on 32 vCPUs (Intel Xeon).", "PBEsol relaxation and displacements, in VASP, in the small cell (80 atoms): 1,814 s on 16 vCPUs (AMD EPYC).", "RPBE relaxation and displacements, in VASP, in the small cell (80 atoms): 1,371 s on 16 vCPUs (AMD EPYC).", "r²SCAN single point at another spin, in VASP, in the small cell (80 atoms): 372 s on 16 vCPUs (AMD EPYC)."]}